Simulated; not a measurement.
{"property": "structure and energy of a dislocation's core", "host": "BN", "host_structure": "zinc-blende", "dislocation": "perfect 60° dislocation", "burgers_vector": "1/2⟨110⟩, 2.55 Å long", "line": "⟨110⟩", "glide_plane": "{111}", "form": "B core: another bonding, which relaxed from the start 'glide set, with a 5/7 ring and a single period'; N core: glide set, with a 5/7 ring and a single period (rings as seen along the line)", "series": "The perfect 60° dislocation by host and by form, and the dislocations of c-BN.", "cell": "A periodic cell of 288 atoms, 5.1 Å long along the line, has two straight dislocations of opposite sign. Each lies 12 Å from the nearest other, and the cell was strained to cancel its mean stress, except along the line. They were begun undissociated, and the cell is too small for widely split partials. The two cores are chemically unlike, and can carry opposite charges, which shifts each one's electrostatic potential.", "method": "Plane-wave PAW DFT, at 0 K, with no vibrations or spin–orbit coupling. Every run has a cutoff of 330 eV (the middle of its fade, and below the program's default for many elements) and Gaussian smearing of 0.01 eV. r²SCAN relaxed the structures, at its own lattice. The values in HSE06 and a dielectric-dependent r²SCAN hybrid (22.4% exact exchange, which is 1/ε∞ in r²SCAN) are single points on those. Each supercell's energy follows the DFT code's search for lower electronic states, magnetic ones included. Forces are under 0.005 eV/Å on a 1×1×2 k-mesh that is shifted by a quarter step. The final energies and bands are on Γ-centred meshes, of 1×1×6 in r²SCAN, and 1×1×4 in HSE06 and the dielectric-dependent r²SCAN hybrid.", "search": "Classical potentials, fitted to other crystals of this sort or to this one, relaxed 9527 starts from elasticity, some after heating. DFT relaxed 4 of their low or well-known forms. The learned potential PET-MAD then relaxed 320 random leaps from the lowest, and DFT relaxed 2 of its other forms. Only neutral, stoichiometric cells of this period were tried.", "definition": "Energies are for each Å of one dislocation, as the mean of the two. The excess is over the same atoms in the perfect crystal, and depends on this cell. The core's energy is that less the array's anisotropic elastic energy, such that a lone dipole of width d along x has 2 E_core + 2 K ln(d/b). So it depends on the choice of b as the core's radius. The excess volume is the cell's over the crystal's for the same atoms, at the crystal's length along the line. Forms are compared by the core's energy, with r²SCAN's elastic energies in every method.", "known_errors": "This kind of calculation missed its check against measurements. Only 4 of 11 HSE06 level depths were within a factor of 1.5 (median error 61%), and those of partials in CdTe, ZnSe and GaN, which charge each other in these cells, were 680–850% too deep. r²SCAN matched 9 of 11 imaged forms, no better than guessing, missing AlN's edge and GaN's mixed core. Two spacings in CdTe were 1% and 11% too wide. Energies and bond lengths are unchecked. For the lowest forms of 12 partials and Lomer dislocations, a cell with 1.8 times the atoms changed the core's energy by 0.005 eV/Å (2%) on average, and the array's HSE06 gap by 0.05 eV (5%). Split and metallic cores can change several times as much. In 19 random cases, twice as many leaps from another seed found a lower form twice, by up to 0.015 eV/Å (4%), and once missed the first search's, by 0.07 eV/Å (12%). In 58 tests of r²SCAN, PBEsol and RPBE on small cells, these settings gave forces within 0.5% of those at 600 eV with the default cores.", "excess_energy_eV_per_ang": {"r²SCAN": 3.62, "HSE06": 3.661, "dielectric-dependent r²SCAN hybrid": 3.74}, "in_r²SCAN": {"core_energy_eV_per_ang": 1.593, "elastic_energy_eV_per_ang": 2.027, "prefactor_K_eV_per_ang": 1.425, "excess_volume_ang3_per_ang": 1.8, "crystal": {"lattice_ang": {"a": 3.61}, "stiffness_GPa": {"C11": 824, "C12": 175, "C44": 468}}}, "forms": {"energy_over_r²SCAN's_lowest_form_eV_per_ang": {"B core: another bonding, which relaxed from the start 'glide set, with a 5/7 ring and a single period'; N core: glide set, with a 5/7 ring and a single period (rings as seen along the line)": {"r²SCAN": 0.0, "HSE06": 0.0, "dielectric-dependent r²SCAN hybrid": 0.0}, "another bonding, which relaxed from the start 'glide set, with a 5/7 ring and its core atoms paired along the line' (rings as seen along the line)": {"r²SCAN": 0.175, "HSE06": 0.185, "dielectric-dependent r²SCAN hybrid": 0.192}, "N core: another bonding, which relaxed from the start 'shuffle set, reconstructed', split or spread over 5 Å; B core: another bonding, which relaxed from the start 'shuffle set, reconstructed'": {"r²SCAN": 0.529, "HSE06": 0.592, "dielectric-dependent r²SCAN hybrid": 0.621}}}, "Kohn_Sham_levels": {"about": "In eV above the perfect crystal's valence edge, as the potential at the atoms farthest from the cores places it, and at the mesh's k-points. Each lowest_empty_level includes any fall that r²SCAN finds on a mesh with 3×3 points across the line, which catches valleys away from Γ. They include the shifts from the array's strain. Where has_gap is false, bands overlap or are partly filled. bands has up to four filled and four empty ones that reach into the gap (in a magnetic cell each is one spin's), each as its lowest and highest level, its filling, and at its end nearest mid-gap its shares within 2.3 bonds of the B core and the N core (where an even spread gives 0.11).", "r²SCAN": {"crystal's_gap": 5.0, "highest_filled_level": 1.97, "lowest_empty_level": 2.67, "has_gap": true}, "HSE06": {"crystal's_gap": 5.79, "highest_filled_level": 1.93, "lowest_empty_level": 3.48, "has_gap": true, "bands": [[-0.33, 0.1, 1.0, 0.0, 0.92], [-0.33, 0.18, 1.0, 0.53, 0.03], [0.21, 1.03, 1.0, 0.0, 0.93], [1.03, 1.93, 1.0, 0.0, 0.95], [3.48, 5.44, 0.0, 0.93, 0.0], [5.36, 6.09, 0.0, 0.11, 0.06], [5.55, 7.18, 0.0, 0.15, 0.07]]}, "dielectric-dependent r²SCAN hybrid": {"crystal's_gap": 6.68, "highest_filled_level": 1.9, "lowest_empty_level": 4.34, "has_gap": true}}, "structure_in_r²SCAN": {"about": "z is along the line, and y normal to {111}. The atoms nearest to a core are given as element, x, y and z in Å from its middle, and Löwdin charge in e (less the cell's mean). Atoms count as bonded within 1.2 times the crystal's bond, and like ones that share no unlike neighbour within 1.22 times their covalent radii's sum and 1.4 bonds (1.5 if both lack a neighbour). A core is named after the element of most of its oddly bonded atoms.", "cell_ang": [[12.15, -12.6, -0.58], [14.47, 12.6, 0.44], [0.0, 0.0, 5.11]], "B core": {"period_ang": 2.55, "in_5.11_ang_of_line": {"rings_of_3_4_5_or_7_atoms": {"5": 2, "7": 2}, "atoms_without_their_four_usual_neighbours": {"B bonded to 1 B and 2 N": 2, "B bonded to 1 B and 3 N": 2, "B bonded to 3 N": 2, "N bonded to 3 B": 2}}, "shortest_and_longest_bonds_ang": {"B–N": [1.43, 1.72], "B–B": [1.7, 1.7]}, "least_and_greatest_bond_angle_deg": [97, 139], "least_and_greatest_Voronoi_volume_percent_over_the_crystal's": [-8.7, 26.0], "electron's_potential_energy_around_it_over_the_far_atoms'_eV": -0.15, "atoms": ["N -0.34 -1.35 0.34 -0.42", "N -0.34 -1.35 2.89 -0.42", "B -1.19 -0.91 4.09 0.38", "B -1.19 -0.91 1.53 0.38", "B -0.37 1.45 1.42 0.29", "B -0.37 1.45 3.97 0.29", "N -1.57 0.68 1.36 -0.37", "N -1.57 0.68 3.91 -0.37", "B 1.52 -0.86 0.55 0.41", "B 1.52 -0.86 3.10 0.41", "B 1.23 1.31 4.53 0.15", "B 1.23 1.31 1.97 0.15", "N 1.83 0.67 0.66 -0.35", "N 1.83 0.67 3.21 -0.35", "N 2.15 -1.47 4.38 -0.38", "N 2.15 -1.47 1.83 -0.38", "B -2.40 1.17 2.59 0.39", "B -2.40 1.17 0.04 0.39", "N -0.52 2.86 1.02 -0.36", "N -0.52 2.86 3.58 -0.36"]}, "N core": {"period_ang": 2.55, "in_5.11_ang_of_line": {"rings_of_3_4_5_or_7_atoms": {"5": 2, "7": 6}, "atoms_without_their_four_usual_neighbours": {"N bonded to 2 B and 1 N": 2, "N bonded to 3 B and 1 N": 2}}, "shortest_and_longest_bonds_ang": {"B–N": [1.44, 1.79], "N–N": [1.47, 1.47]}, "least_and_greatest_bond_angle_deg": [94, 135], "least_and_greatest_Voronoi_volume_percent_over_the_crystal's": [-10.4, 17.5], "electron's_potential_energy_around_it_over_the_far_atoms'_eV": 0.15, "atoms": ["N 0.41 -0.63 5.07 -0.33", "N 0.41 -0.63 2.51 -0.33", "N -0.96 -0.54 2.00 -0.17", "N -0.96 -0.54 4.55 -0.17", "B -1.50 0.12 3.26 0.40", "B -1.50 0.12 0.71 0.40", "B 1.62 0.12 2.31 0.38", "B 1.62 0.12 4.87 0.38", "N -1.18 1.69 0.76 -0.39", "N -1.18 1.69 3.31 -0.39", "N 1.34 1.71 2.21 -0.38", "N 1.34 1.71 4.76 -0.38", "B 0.68 -2.07 0.22 0.37", "B 0.68 -2.07 2.77 0.37", "B 0.53 2.20 3.43 0.41", "B 0.53 2.20 0.88 0.41", "B -1.32 -2.06 1.77 0.39", "B -1.32 -2.06 4.33 0.39", "N 2.50 -0.37 1.14 -0.39", "N 2.50 -0.37 3.69 -0.39", "N -0.69 -2.62 2.98 -0.36", "N -0.69 -2.62 0.43 -0.36", "N 1.42 -2.57 1.47 -0.37", "N 1.42 -2.57 4.02 -0.37", "B -1.89 2.26 2.03 0.38", "B -1.89 2.26 4.58 0.38"]}}, "run_times": ["r²SCAN relaxations of a clean dipole's atoms and cell, in the DFT code, 3 runs (288 atoms): 223 to 1,542 s each on 8 vCPUs (AMD EPYC).", "r²SCAN band edges of a clean dipole, in the DFT code, 2 runs (288 atoms): 20 s each on 16 vCPUs (AMD EPYC).", "r²SCAN band edges of a clean dipole, in the DFT code (288 atoms): 12 s on one H200.", "r²SCAN single point of a clean dipole, with a search for lower electronic states, in the DFT code (288 atoms): 249 s on 8 vCPUs (AMD EPYC).", "HSE06 single point of a clean dipole, with a search for lower electronic states, in the DFT code (288 atoms): 22 s on one H200.", "dielectric-dependent r²SCAN hybrid single point of a clean dipole, with a search for lower electronic states, in the DFT code (288 atoms): 22 s on one H200.", "a search for other forms of the cores, with the learned potential PET-MAD, 2 runs (288 atoms): 935 to 1,218 s each on 16 vCPUs (AMD EPYC).", "r²SCAN single point of the perfect supercell, with a search for lower electronic states, in the DFT code (288 atoms): 103 s on 8 vCPUs (AMD EPYC).", "HSE06 single point of the perfect supercell, with a search for lower electronic states, in the DFT code (288 atoms): 18 s on one H200.", "dielectric-dependent r²SCAN hybrid single point of the perfect supercell, with a search for lower electronic states, in the DFT code (288 atoms): 24 s on one H200."]}